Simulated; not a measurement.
{"series": "Reactions with CH3CH(CH3)OH in the gas: protolysis, by its H–CH3CH(CH3)O, at a precursor's CH3", "what_changes": "the precursor, which may be a fragment of one or the product of its earlier exchanges, and may never have been made", "about": "These values are gathered from the members' own records, and the series may have further members that aren't given here. A pair of members is compared in the methods that have both. The methods disagree on it if two put it in opposite orders, each by more than any stated margin, and it's otherwise too close to tell if one is within that margin. Signs are counted likewise. A percentage is null where the mean size is within the margin. Agreement between methods doesn't show that they're right.", "quantities": [{"quantity": "the reaction's enthalpy at 298 K, in kJ/mol", "methods_and_checks": ["Single points in def2-TZVPD in PySCF, on ωB97X-D3(BJ) structures (or in a few cases ωB97X-V's) that the learned potential OrbMol-v2 proposed, with harmonic thermal terms. Each is one reaction of free molecules in the gas, which was listed by rule, and the pair may react faster in another way. Against measurements on small molecules, ωB97M-V missed three of our five marks. Its reaction enthalpies are off by 7 kJ/mol on average (8%) in 27 cases with no transition metal, which passed, and by 20 (24%) in 14 with one, which missed. Its 16 rates of abstraction are off threefold on average, which passed. Its 12 other rates are off twentyfold, and their changes between like cases by 106%, which missed. The worst are its only two of transition metals: Ti(NMe2)4 with NH3 is ten million times too slow, for no known reason, and Fe(CO)4 with H2, which changes spin, 20,000 times too fast. Its 20 activation energies are off by 7 kJ/mol (42%), which missed. In that order CCSD(T), which lacks that Ti case, is off by 6%, 16%, elevenfold, eightfold and 21%. Four more cases have no calculated rate. Nearly all the rates are of silanes and germanes, and none is of Mo, W, Ru, Rh or Ir, nor of an exchange between centres, a silylation, an addition to an oxo or a transfer of O."], "members": [{"member": "Al(CH3)2Cl + CH3CH(CH3)OH → Al(CH3CH(CH3)O)(CH3)Cl + CH4", "note": "Its own record has doubts.", "ωB97M-V": -140.1, "PW6B95-D3(BJ)": -143.3, "PBE0-D3(BJ)": -134.6, "r²SCAN-D4": -143.9}, {"member": "Al(CH3)3 + CH3CH(CH3)OH → Al(CH3CH(CH3)O)(CH3)2 + CH4", "note": "Its own record has doubts.", "ωB97M-V": -146.7, "PW6B95-D3(BJ)": -148.8, "PBE0-D3(BJ)": -140.9, "r²SCAN-D4": -150.7}, {"member": "AlH(CH3)2 + CH3CH(CH3)OH → AlH(CH3CH(CH3)O)(CH3) + CH4", "note": "Its own record has doubts.", "ωB97M-V": -145.9, "PW6B95-D3(BJ)": -148.2, "PBE0-D3(BJ)": -140.2, "r²SCAN-D4": -149.9}, {"member": "Ga(CH3)3 + CH3CH(CH3)OH → Ga(CH3CH(CH3)O)(CH3)2 + CH4", "ωB97M-V": -89.5, "PW6B95-D3(BJ)": -92.7, "PBE0-D3(BJ)": -85.7, "r²SCAN-D4": -96.4}, {"member": "In(CH3)3 + CH3CH(CH3)OH → In(CH3CH(CH3)O)(CH3)2 + CH4", "ωB97M-V": -71.1, "PW6B95-D3(BJ)": -75.1, "PBE0-D3(BJ)": -68.3, "r²SCAN-D4": -80.4}, {"member": "Pt(CH3)2(cod) + CH3CH(CH3)OH → Pt(CH3CH(CH3)O)(CH3)(cod) + CH4 (cod is 1,5-cyclooctadiene, C8H12)", "ωB97M-V": -27.5, "PW6B95-D3(BJ)": -33.6, "PBE0-D3(BJ)": -27.0, "r²SCAN-D4": -40.1}, {"member": "Pt(MeCp)(CH3)3 + CH3CH(CH3)OH → Pt(CH3CH(CH3)O)(MeCp)(CH3)2 + CH4 (MeCp is methylcyclopentadienyl, C6H7)", "ωB97M-V": 22.6, "PW6B95-D3(BJ)": 16.8, "PBE0-D3(BJ)": 25.9, "r²SCAN-D4": 10.9}, {"member": "Ti(CH3)Cl3 + CH3CH(CH3)OH → Ti(CH3CH(CH3)O)Cl3 + CH4", "ωB97M-V": -176.8, "PW6B95-D3(BJ)": -184.6, "PBE0-D3(BJ)": -180.4, "r²SCAN-D4": -191.6}], "agreement": {"margin": 4.0, "all methods": {"on_each_member's_sign": {"agree": 8, "disagree": 0}, "on_each_pair's_order": {"agree": 27, "disagree": 0, "too_close_to_tell": 1}}, "PW6B95-D3(BJ) against ωB97M-V": {"on_each_member's_sign": {"agree": 8, "disagree": 0}, "on_each_pair's_order": {"agree": 27, "disagree": 0, "too_close_to_tell": 1}, "mean_difference": -4.31, "mean_absolute_difference_as_percent_of_the_mean_size": 4.2, "mean_absolute_difference_in_changes_between_members_as_percent_of_their_mean_size": 3.0}, "PBE0-D3(BJ) against ωB97M-V": {"on_each_member's_sign": {"agree": 8, "disagree": 0}, "on_each_pair's_order": {"agree": 27, "disagree": 0, "too_close_to_tell": 1}, "mean_difference": 2.97, "mean_absolute_difference_as_percent_of_the_mean_size": 3.8, "mean_absolute_difference_in_changes_between_members_as_percent_of_their_mean_size": 4.4}, "r²SCAN-D4 against ωB97M-V": {"on_each_member's_sign": {"agree": 8, "disagree": 0}, "on_each_pair's_order": {"agree": 27, "disagree": 0, "too_close_to_tell": 1}, "mean_difference": -8.39, "mean_absolute_difference_as_percent_of_the_mean_size": 8.2, "mean_absolute_difference_in_changes_between_members_as_percent_of_their_mean_size": 6.4}}}, {"quantity": "the enthalpy of the fastest path's highest saddle over the free reactants at 298 K, in kJ/mol", "methods_and_checks": ["Single points in def2-TZVPD in PySCF, on ωB97X-D3(BJ) structures (or in a few cases ωB97X-V's) that the learned potential OrbMol-v2 proposed, with harmonic thermal terms. Each is one reaction of free molecules in the gas, which was listed by rule, and the pair may react faster in another way. Against measurements on small molecules, ωB97M-V missed three of our five marks. Its reaction enthalpies are off by 7 kJ/mol on average (8%) in 27 cases with no transition metal, which passed, and by 20 (24%) in 14 with one, which missed. Its 16 rates of abstraction are off threefold on average, which passed. Its 12 other rates are off twentyfold, and their changes between like cases by 106%, which missed. The worst are its only two of transition metals: Ti(NMe2)4 with NH3 is ten million times too slow, for no known reason, and Fe(CO)4 with H2, which changes spin, 20,000 times too fast. Its 20 activation energies are off by 7 kJ/mol (42%), which missed. In that order CCSD(T), which lacks that Ti case, is off by 6%, 16%, elevenfold, eightfold and 21%. Four more cases have no calculated rate. Nearly all the rates are of silanes and germanes, and none is of Mo, W, Ru, Rh or Ir, nor of an exchange between centres, a silylation, an addition to an oxo or a transfer of O."], "members": [{"member": "Al(CH3)2Cl + CH3CH(CH3)OH → Al(CH3CH(CH3)O)(CH3)Cl + CH4", "note": "Its own record has doubts.", "ωB97M-V": -26.6, "PW6B95-D3(BJ)": -26.3, "PBE0-D3(BJ)": -35.0, "r²SCAN-D4": -44.8}, {"member": "Al(CH3)3 + CH3CH(CH3)OH → Al(CH3CH(CH3)O)(CH3)2 + CH4", "note": "Its own record has doubts.", "ωB97M-V": -24.5, "PW6B95-D3(BJ)": -23.6, "PBE0-D3(BJ)": -32.3, "r²SCAN-D4": -42.5}, {"member": "AlH(CH3)2 + CH3CH(CH3)OH → AlH(CH3CH(CH3)O)(CH3) + CH4", "note": "Its own record has doubts.", "ωB97M-V": -24.4, "PW6B95-D3(BJ)": -24.0, "PBE0-D3(BJ)": -33.0, "r²SCAN-D4": -43.4}, {"member": "Ga(CH3)3 + CH3CH(CH3)OH → Ga(CH3CH(CH3)O)(CH3)2 + CH4", "ωB97M-V": 29.4, "PW6B95-D3(BJ)": 31.6, "PBE0-D3(BJ)": 22.3, "r²SCAN-D4": 9.9}, {"member": "In(CH3)3 + CH3CH(CH3)OH → In(CH3CH(CH3)O)(CH3)2 + CH4", "ωB97M-V": 29.5, "PW6B95-D3(BJ)": 31.9, "PBE0-D3(BJ)": 23.3, "r²SCAN-D4": 9.6}, {"member": "Pt(CH3)2(cod) + CH3CH(CH3)OH → Pt(CH3CH(CH3)O)(CH3)(cod) + CH4 (cod is 1,5-cyclooctadiene, C8H12)", "ωB97M-V": 119.6, "PW6B95-D3(BJ)": 120.8, "PBE0-D3(BJ)": 112.4, "r²SCAN-D4": 102.2}, {"member": "Pt(MeCp)(CH3)3 + CH3CH(CH3)OH → Pt(CH3CH(CH3)O)(MeCp)(CH3)2 + CH4 (MeCp is methylcyclopentadienyl, C6H7)", "ωB97M-V": 179.0, "PW6B95-D3(BJ)": 180.1, "PBE0-D3(BJ)": 166.4, "r²SCAN-D4": 147.6}, {"member": "Ti(CH3)Cl3 + CH3CH(CH3)OH → Ti(CH3CH(CH3)O)Cl3 + CH4", "ωB97M-V": 34.5, "PW6B95-D3(BJ)": 28.5, "PBE0-D3(BJ)": 18.6, "r²SCAN-D4": 8.0}], "agreement": {"margin": 4.0, "all methods": {"on_each_member's_sign": {"agree": 8, "disagree": 0}, "on_each_pair's_order": {"agree": 22, "disagree": 1, "too_close_to_tell": 5}}, "PW6B95-D3(BJ) against ωB97M-V": {"on_each_member's_sign": {"agree": 8, "disagree": 0}, "on_each_pair's_order": {"agree": 22, "disagree": 0, "too_close_to_tell": 6}, "mean_difference": 0.312, "mean_absolute_difference_as_percent_of_the_mean_size": 3.1, "mean_absolute_difference_in_changes_between_members_as_percent_of_their_mean_size": 3.0}, "PBE0-D3(BJ) against ωB97M-V": {"on_each_member's_sign": {"agree": 8, "disagree": 0}, "on_each_pair's_order": {"agree": 22, "disagree": 1, "too_close_to_tell": 5}, "mean_difference": -9.22, "mean_absolute_difference_as_percent_of_the_mean_size": 15.8, "mean_absolute_difference_in_changes_between_members_as_percent_of_their_mean_size": 4.3}, "r²SCAN-D4 against ωB97M-V": {"on_each_member's_sign": {"agree": 8, "disagree": 0}, "on_each_pair's_order": {"agree": 22, "disagree": 0, "too_close_to_tell": 6}, "mean_difference": -21.2, "mean_absolute_difference_as_percent_of_the_mean_size": 36.3, "mean_absolute_difference_in_changes_between_members_as_percent_of_their_mean_size": 6.3}}}]}